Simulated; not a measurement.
{"formula": "Fr3KF4", "space_group": "Cmmm", "property": "effective masses", "method": {"name": "r²SCAN without spin–orbit coupling or phonons, as the bare bands' conductivity masses, averaged over each edge's carriers at 300 K", "program": "The DFT code and BoltzTraP2 26.3.1", "known_error": "In our tests against HSE06 with spin–orbit coupling, r²SCAN's mean masses were 8% off for the electrons of 12 semiconductors and 13% off for the holes of nine, which were mostly too light."}, "notes": ["A carrier's mass is the harmonic mean over directions.", "The distance to the next band is the least at one k-point, among the states within 0.1 eV of the edge.", "Spin–orbit coupling on its heavy atoms can change the masses markedly.", "Coordinates of k are in the reciprocal axes of the conventional cell.", "The remaining notes are on the crystal's structure and ground state.", "Nearly all the compounds of Fr from which the hull is built are copies of like elements' compounds, so a missing competing phase is likelier than usual.", "The gap of a halide in r²SCAN is typically 25 to 35% too narrow, by our tests.", "With spin–orbit coupling a gap in r²SCAN is usually too narrow, so it needn't be nearer the real one than the gap without."], "values": {"electron_mass_mₑ": 0.37, "electron_masses_by_direction_mₑ": {"along c": 0.36, "along b": 0.37, "along a": 0.4}, "electron_density_of_states_mass_mₑ": 0.37, "effective_density_of_conduction_states_at_300_K_per_cm3": 5.6e+18, "conduction_bottom_at": "Γ", "distance_to_the_next_conduction_band_eV": 0.83, "hole_mass_mₑ": 2.1, "hole_masses_by_direction_mₑ": {"along a": 1.5, "along c": 1.6, "along b": 9.8}, "hole_density_of_states_mass_mₑ": 4.4, "effective_density_of_valence_states_at_300_K_per_cm3": 2.3e+20, "valence_top_at": "zone-boundary point k = (0, 0, 0.5)", "distance_to_the_next_valence_band_eV": 0.0}, "structure": {"cell": {"a": 8.47, "b": 11.947, "c": 4.231}, "sites": [["Fr", "2a", 0, 0, 0], ["Fr", "4f", 0.25, 0.25, 0.5], ["K", "2b", 0.5, 0, 0], ["F", "4h", 0.2705, 0, 0.5], ["F", "4i", 0, 0.2665, 0]], "relaxed_in": "r²SCAN", "starting_structure": "a guess, made by putting other elements into another crystal's structure, with its cell estimated from like compounds, by learned potentials and a fit to DFT's volumes"}, "ground_state": {"method": "r²SCAN", "program": "dft", "energy_above_hull_meV_per_atom": 36, "magnetic_order": "none"}, "run_times": {"this_property": ["r²SCAN single point with band energies (8 atoms, 54 k-points, bands at 54 k-points): 23 s on 4 vCPUs (Intel Xeon).", "r²SCAN single point with band energies, 5 runs (8 atoms, 54 k-points): from 8 s (bands at 282 k-points) to 36 s (bands at 320 k-points) on 16 vCPUs, summing to 1.8 min.", "BoltzTraP2, band interpolation and Boltzmann transport (8 atoms, 5 bands, 701 irreducible k-points): 32 s on 4 vCPUs (AMD EPYC).", "Together these used 33 vCPU-minutes."]}}